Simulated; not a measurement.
{"property": "ideal tensile strength", "host": "InP", "host_structure": "zinc-blende", "load": "tension along [1 1 1]", "guest": "Te on 1 of 8 P sites", "cell": "In8P7Te", "series": ["The ideal strength of zinc-blende InP in tension along [1 1 1], with a guest on 1 of 8 P sites", "The ideal strength of zinc-blende InP in tension along [1 1 1], by its share of Te on P sites"], "definition": "The crystal is stretched along [1 1 1], which is z, with its atoms and the other five stresses relaxed. The x axis is along [1 -1 0]. The guests form an ordered, neutral superlattice, whether or not so much would dissolve. Its planes of guests can set the peak, so a random solution's strength may be quite different. The ideal strength is the first peak of the true stress against the engineering strain, along a path that keeps the cell's periodicity and the symmetry that the load leaves. It is an upper bound for a crystal with no defects, and real ones usually fail far below it.", "method": "r²SCAN, PBEsol and RPBE each relaxed the crystal and followed its own path, in VASP 6.6.1 (a patched build), in a cell of 16 atoms with 216 k-points and Gaussian smearing of 0.1 eV. All values are from plane waves to 600 eV and the PAW datasets In_d_GW, P_h and Te (but Te_GW in HSE06). Stresses were corrected for the basis's Pulay stress. An optimiser of ours relaxed whatever the load's symmetry leaves free, until what was left should change the stress by about 1% or 0.02 GPa, though a point, even the peak, can be some 6% high where the crystal is about to give way. The highest point was then nudged, within that symmetry, and relaxed again more tightly. A fall of under 2% or 0.1 GPa isn't counted as a peak. The peak is the highest calculated point, so its strain can be off by half a step, and its stress can be about 2% low. HSE06 is a single point at r²SCAN's peak, on 8 k-points. Its stress is the slope of its energy along that path, with r²SCAN's change to the finer mesh added, so it only estimates its own peak. The runs had no spin, and at the highest stress a start from parallel moments found no lower state. With no load, the cell was also relaxed from a shake, which found nothing over 0.015 eV lower. It was then relaxed with each unlike bond of the guest pulled open by 1 Å, and with two open, which found nothing over 0.01 eV lower. The pure host's path, on its own usual k-mesh, was tested near its highest stress, and further back if it was unstable there. The test took the phonons by finite displacements (Phonopy), at the 16 wavevectors of a supercell of 32 atoms with 54 k-points, and long waves in every direction from the elastic constants under that stress. It misses instabilities at other wavevectors, and any that has healed by that strain. Wavevectors are in the conventional cell's reciprocal vectors. Gaps are those on the k-mesh. There is no spin–orbit coupling, zero-point motion or temperature.", "known_errors": "Values of this sort haven't been checked against measurements. In a sample of cases, a finer k-mesh with less smearing moved most peaks by under 1%, but several metals' by up to 7%. Where a curve pauses, the mesh can also decide whether that pause counts as the first peak, and so change the value severalfold. Single points in a second code, our DFT code, on the same structures gave most peak stresses within 2%, and all over 1 GPa within 6%. Where PBEsol's peak was estimated in the same way as HSE06's, as a test, it missed that functional's own by 1% at the median, but by over 10% in a few cases. With free carriers the first slope is less certain than the peak. On the finer mesh with less smearing it rose by 6% with B in Si, though it didn't move with Si in AlN.", "peak_stress_GPa": {"r2SCAN": 9.76, "PBEsol": 9.89, "RPBE": 7.19, "HSE06": 9.78}, "agreement": "The methods span 2.7 GPa, or 29% of their mean size.", "strain_at_the_peak_percent": {"r2SCAN": 16.7, "PBEsol": 17.5, "RPBE": 15.0}, "how_the_path_ends": {"r2SCAN, PBEsol and RPBE": "The stress passes through a smooth peak."}, "earlier_instability": "Whether a distortion that the path forbids sets in earlier wasn't tested. In r²SCAN, in the pure host, no tested phonon or long wave is clearly unstable at a strain of 15.0%, where the stress is 99% of its highest.", "pure_host_peak_stress_on_the_same_k_points_GPa": {"r2SCAN": 12.6, "PBEsol": 12.5, "RPBE": 9.3}, "change_from_the_pure_host_percent": {"r2SCAN": -22.5, "PBEsol": -21.0, "RPBE": -22.6}, "agreement_on_the_change": "The methods agree on the sign. They span 1.6 percentage points, or 7% of their mean size.", "unstrained_crystal": {"space_group": "F-43m (216)", "conventional_cell_to_which_the_indices_refer_as_a_mean_over_the_supercell": {"r2SCAN": {"a_ang": 6.02}, "PBEsol": {"a_ang": 5.987}, "RPBE": {"a_ang": 6.151}}, "volume_that_the_guest_adds_good_to_about_1_r2SCAN_ang3": 24.2, "structure_r2SCAN": {"cell_ang": [[-4.257, -2.457, 6.951], [4.257, -2.457, 6.951], [0.0, 4.915, 6.951]], "atoms_ang": ["In 0.000 0.000 -0.269", "In 0.000 2.711 3.565", "P 0.000 2.429 6.102", "In 2.348 -1.355 3.565", "P 2.103 -1.214 6.102", "In 2.145 1.238 6.944", "P 2.103 1.214 9.537", "In -2.348 -1.355 3.565", "P -2.103 -1.214 6.102", "In -2.145 1.238 6.944", "P -2.103 1.214 9.537", "In 0.000 -2.476 6.944", "P 0.000 -2.429 9.537", "In 0.000 0.000 10.446", "P 0.000 0.000 13.033", "Te 0.000 0.000 2.607"]}}, "path_r2SCAN": {"columns": ["strain_percent", "stress_GPa", "energy_meV_per_atom", "volume_change_percent", "strain_along_x_percent", "strain_along_y_percent", "the_In–P_bond_that_stretches_most_ang", "gap_eV"], "rows": ["0.0 | 0.0 | 0.0 | 0.0 | 0.0 | 0.0 | 2.593 | 0.0", "1.0 | 0.59 | 0.5 | 0.4 | -0.3 | -0.3 | 2.604 | 0.0", "2.5 | 1.62 | 3.3 | 1.0 | -0.7 | -0.7 | 2.624 | 0.0", "5.0 | 3.49 | 13.8 | 2.2 | -1.3 | -1.3 | 2.666 | 0.0", "7.5 | 5.4 | 32.2 | 3.5 | -1.9 | -1.9 | 2.722 | 0.0", "10.0 | 7.14 | 57.9 | 5.1 | -2.3 | -2.3 | 2.788 | 0.0", "12.5 | 8.58 | 89.8 | 6.7 | -2.6 | -2.6 | 2.867 | 0.0", "15.0 | 9.55 | 126.4 | 8.6 | -2.8 | -2.8 | 2.975 | 0.0", "16.7 | 9.76 | 153.3 | 10.0 | -2.9 | -2.9 | 3.089 | 0.0", "17.5 | 9.76 | 165.4 | 10.8 | -2.9 | -2.9 | 3.134 | 0.0", "18.8 | 9.46 | 184.7 | 12.1 | -2.9 | -2.9 | 3.246 | 0.0", "20.0 | 8.6 | 202.7 | 13.6 | -2.7 | -2.7 | 3.406 | 0.0"]}, "path_PBEsol_strain_percent_and_stress_GPa": "0.0 -0.02; 1.0 0.57; 2.5 1.6; 5.0 3.42; 7.5 5.29; 10.0 7.01; 12.5 8.46; 15.0 9.57; 17.5 9.89; 18.8 9.69; 20.0 9.1", "path_RPBE_strain_percent_and_stress_GPa": "0.0 0.01; 1.0 0.53; 2.5 1.48; 5.0 3.06; 7.5 4.61; 10.0 5.92; 12.5 6.89; 15.0 7.19; 16.2 7.06; 17.5 6.61", "at_the_highest_stress_r2SCAN": {"space_group": "R3m (160)", "stresses_xx_yy_zz_yz_xz_xy_GPa_tension_positive": [-0.02, -0.02, 9.76, 0.0, 0.0, 0.0], "bonds_in_the_cell_with_their_lengths_unstrained_and_here_ang": ["3 In–P: 2.59 to 3.09", "1 In–Te: 2.88 to 3.27", "1 In–P: 2.59 to 2.88", "3 In–P: 2.55 to 2.80", "6 In–P: 2.59 to 2.62", "6 In–P: 2.55 to 2.57", "3 In–P: 2.59 to 2.60", "3 In–Te: 2.88 to 2.89", "3 In–P: 2.55 to 2.55", "3 In–P: 2.59 to 2.58"], "structure": {"cell_ang": [[-4.133, -2.386, 8.114], [4.133, -2.386, 8.114], [0.0, 4.772, 8.114]], "atoms_ang": ["In 0.000 0.000 -0.380", "In 0.000 2.561 4.222", "P 0.000 2.328 7.015", "In 2.218 -1.281 4.222", "P 2.016 -1.164 7.015", "In 2.089 1.206 8.123", "P 2.047 1.182 11.211", "In -2.218 -1.281 4.222", "P -2.016 -1.164 7.015", "In -2.089 1.206 8.123", "P -2.047 1.182 11.211", "In 0.000 -2.412 8.123", "P 0.000 -2.364 11.211", "In 0.000 0.000 12.301", "P 0.000 0.000 15.183", "Te 0.000 0.000 2.887"]}}, "gaps_there_on_HSE06's_mesh_eV": {"HSE06": 0.0, "r2SCAN": 0.0}, "run_times": ["r²SCAN relaxation of the crystal, in VASP, 2 runs (2 atoms): 41 to 186 s each on 16 vCPUs (AMD EPYC, Intel Xeon).", "r²SCAN relaxations of the crystal with its guest, in VASP (16 atoms): 1,281 s on 32 vCPUs (AMD EPYC).", "r²SCAN relaxation of the crystal, in VASP, 2 runs (16 atoms): 6,626 to 8,282 s each on 32 vCPUs (AMD EPYC).", "r²SCAN relaxations along the path, in VASP, 3 runs (16 atoms): 1,487 to 1,598 s each on 32 vCPUs (AMD EPYC, Intel Xeon).", "r²SCAN relaxations along the path, in VASP, 3 runs (2 atoms): 285 to 1,299 s each on 16 vCPUs (AMD EPYC).", "r²SCAN phonons and stiffness of the unstrained crystal, in VASP (32 atoms): 2,566 s on 32 vCPUs (AMD EPYC).", "r²SCAN phonons and stiffness of the strained crystal, in VASP (32 atoms): 4,723 s on 32 vCPUs (AMD EPYC).", "r²SCAN single point at the peak, and a trial of moments, in VASP (16 atoms): 776 s on 32 vCPUs (Intel Xeon).", "HSE06 single point at the peak, in VASP (16 atoms): 1,577 s on 32 vCPUs (Intel Xeon).", "r²SCAN single point at the peak, in VASP (16 atoms): 69 s on 32 vCPUs (AMD EPYC).", "PBEsol relaxation of the crystal, in VASP (16 atoms): 348 s on 32 vCPUs (AMD EPYC).", "PBEsol relaxations along the path, in VASP, 2 runs (16 atoms): 1,281 to 1,615 s each on 32 vCPUs (AMD EPYC).", "PBEsol relaxation of the crystal, in VASP (2 atoms): 33 s on 16 vCPUs (AMD EPYC).", "PBEsol relaxations along the path, in VASP (2 atoms): 421 s on 16 vCPUs (AMD EPYC).", "RPBE relaxation of the crystal, in VASP (16 atoms): 204 s on 32 vCPUs (Intel Xeon).", "RPBE relaxations along the path, in VASP, 2 runs (16 atoms): 1,291 to 1,347 s each on 32 vCPUs (AMD EPYC).", "RPBE relaxation of the crystal, in VASP (2 atoms): 25 s on 16 vCPUs (Intel Xeon).", "RPBE relaxations along the path, in VASP (2 atoms): 306 s on 16 vCPUs (AMD EPYC)."]}